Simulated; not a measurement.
{"property": "cleavage with guests", "host": "Co", "host_structure": "hcp", "plane": "(0 0 0 1)", "guest": "Ru on Co sites", "coverage": "4.78 per nm², which is 1 in 4 of the plane's own cells", "series": ["The cleavage of hcp Co on (0 0 0 1), with guests on Co sites, 1 in 4 cells", "The cleavage of hcp Co on (0 0 0 1), with Ru on Co sites"], "definition": "The guests lie in an ordered sheet at the cut. The work of separation is the energy to part the crystal at a cut, per unit area, and so is the sum of the two new faces' energies. The rigid one moves the two sides apart with no atom relaxed, and the traction is its slope with the opening. The relaxed work's change for each guest is the guest's energy on the new face less that in the crystal, which is the segregation energy in Rice and Wang's theory of embrittlement. A negative one weakens the crystal. The number of guests is fixed, as in a fast fracture, and every cell is neutral. The relaxed work takes them from their lowest form in the crystal to their lowest on a face, and the rigid one parts the crystal as it has relaxed around them. The rigid values are those of one cut. The cut one layer further along, or one that leaves the guests on the other half, can be weaker. Other defects of the same atoms in the crystal, such as an interstitial guest beside a vacancy, weren't searched, and may be lower. The z axis is the plane's normal, so a slab's upper face is (0 0 0 1).", "method": "PBEsol in VASP 6.6.1 (a patched build), on 32 sites that are 15.9 Å thick, in a cell of 4.91 × 4.91 Å at 60°, with about 12.5 Å of vacuum once they're apart. The learned potential PET-OMat ranked the plane's cuts, of which PBEsol's lowest was taken, and searched the clean faces for a reconstruction in this cell. It then relaxed the guest from the faces' outermost Co sites, and from each sort of Co site in the crystal, in 22 relaxations. PBEsol relaxed the lowest forms, and every value and structure here is DFT's. In the crystal the plane's lattice and the cell's lean were held, and its height relaxed on the coarser mesh, so the traction at no opening isn't quite zero. The guest was given no moment of its own in its relaxations. Proposed forms in which a layer peels off, or a whole dense plane of a clean face slides onto other sites, were left out, since in a metastable crystal they begin another phase. The slab's middle, with 8 of its atoms, was held as in the crystal. The rest was relaxed on 36 k-points, and the energy is on 81 k-points, with Methfessel–Paxton smearing of 0.16 eV and, where its faces differ, a dipole correction. A relaxation had that only if the slab has a gap and its two vacuum levels differ by over 1 eV. The closed cell has the same points in the plane, and its cut was opened by lengthening its third vector, with fewer points along that as it opens, which can move the curve's tail by up to 3% of the work. All values are from plane waves to 600 eV and the PAW datasets Co_sv_GW and Ru_sv_GW. Stresses were corrected for the basis's Pulay stress. The runs had collinear spin, from a ferromagnetic start. r²SCAN, RPBE and r²SCAN+rVV10 repeated the key energies, and the traction at PBEsol's peak, as single points on its structures, strained to their own lattices, but for r²SCAN+rVV10, which is on r²SCAN's. The other functionals had the starting moments of PBEsol's magnetic states, and tried no others. Bader's charges are from critic2. Neighbours are listed out to 2.98 Å, or to 1.22 times the nearest one's distance if that is more, and gaps are those on the k-mesh. There is no spin–orbit coupling, zero-point motion or temperature.", "known_errors": "On the cases calculated so far, the main method missed its check against published measurements, most of them taken from abstracts or at second hand: against solutes' measured enthalpies of segregation to elements' surfaces, the sign was right in 63 of 69. The size was off by 85% (0.33 eV) at the median of 30, and typically 1.7 times the measured one, and the order was right in 87% of the pairs whose measurements differ by over 30%. In a few tests, a finer k-mesh, a thicker slab or single points in a second code, our DFT code, moved a guest's change in the relaxed work by about 0.01 eV, or under 1% of its cell's work. A harder search of 9 random cases moved none by over 0.01 eV. Those forms are included, but a face, or a guest on a site, may have a lower one too. The changes in the rigid work and the traction depend far more on the guest's form, and on how it lies to the cut: with N in AlN, two equally low forms give the first as 0.0 and −1.0 eV. r²SCAN overstates ferromagnetic metals' moments, so PBEsol is the main method here.", "change_in_the_relaxed_work_eV_per_guest": {"PBEsol": -0.03, "r2SCAN": -0.09, "RPBE": -0.13, "r2SCAN+rVV10": -0.06}, "agreement_on_that_change": "A method is within 0.03 eV of zero, so the sign is unsure. The methods span 0.1 eV, or 129% of their mean size.", "change_in_the_relaxed_work_percent": {"PBEsol": -0.5, "r2SCAN": -1.6, "RPBE": -2.6, "r2SCAN+rVV10": -0.9}, "change_in_the_rigid_work_eV_per_guest": {"PBEsol": -0.04, "r2SCAN": -0.13, "RPBE": -0.14, "r2SCAN+rVV10": -0.1}, "change_in_the_peak_traction_percent": {"PBEsol": -0.8, "r2SCAN": -2.8, "RPBE": -1.8, "r2SCAN+rVV10": -2.5}, "agreement_on_the_traction's_change": "A method is within 1.5 percentage points of zero, so the sign is unsure. The methods span 2 percentage points, or 101% of their mean size.", "relaxed_work_of_separation_J_per_m2": {"with_guests": {"PBEsol": 5.04, "r2SCAN": 4.31, "RPBE": 3.7, "r2SCAN+rVV10": 5.03}, "clean": {"PBEsol": 5.07, "r2SCAN": 4.38, "RPBE": 3.8, "r2SCAN+rVV10": 5.07}}, "peak_traction_GPa": {"with_guests": {"PBEsol": 36.0, "r2SCAN": 33.7, "RPBE": 28.4, "r2SCAN+rVV10": 35.9}, "clean": {"PBEsol": 36.3, "r2SCAN": 34.7, "RPBE": 28.9, "r2SCAN+rVV10": 36.9}}, "cut": {"bonds_broken_in_the_cell": "12 Co–Co of 2.44 Å", "outermost_atoms": "4 Co on both faces", "gap_between_its_atomic_planes_ang": 1.98}, "perfect_crystal_PBEsol": {"space_group": "P6_3/mmc (194)", "conventional_cell_to_which_the_indices_refer": {"a_ang": 2.457, "c_ang": 3.969, "gamma": 120.0}, "atoms": [{"element": "Co", "neighbours_ang": "6 Co at 2.439, 6 Co at 2.457", "bader_charge_e": 0.0, "moment_muB": 1.64}]}, "guest_in_the_crystal_PBEsol": {"distance_from_the_cut's_middle_ang": 1.01, "neighbours_ang": "6 Co at 2.457, 6 Co at 2.476", "bader_charge_e": -0.21, "moment_muB": 0.1, "expansion_along_the_normal_ang": 0.05, "starts_on_the_coarser_mesh": [{"start": "one of the search's", "ended": "as the one given"}], "structure": {"cell_ang": [[4.915, 0.0, 0.0], [2.457, 4.256, 0.0], [0.0, 0.0, 15.922]], "atoms_ang": ["Co -1.229 -0.722 1.025", "Co -1.229 0.709 2.994", "Co -1.229 -0.711 4.983", "Co -1.229 0.709 6.966", "Co -1.229 -0.711 8.949", "Co -1.229 0.709 10.938", "Co -1.229 -0.722 12.906", "Co 0.011 1.425 1.025", "Co -0.003 2.839 3.000", "Co 0.001 1.419 4.983", "Co 0.000 2.838 6.966", "Co 0.001 1.419 8.949", "Co -0.003 2.839 10.932", "Co 0.011 1.425 12.906", "Co 0.007 2.833 14.927", "Co 1.229 -0.709 0.992", "Co 1.229 0.706 3.000", "Co 1.229 -0.709 4.979", "Co 1.229 0.709 6.966", "Co 1.229 -0.709 8.953", "Co 1.229 0.706 10.932", "Co 1.229 -0.709 12.939", "Co 1.229 0.717 14.927", "Co 2.446 1.425 1.025", "Co 2.460 2.839 3.000", "Co 2.456 1.419 4.983", "Co 2.458 2.838 6.966", "Co 2.456 1.419 8.949", "Co 2.460 2.839 10.932", "Co 2.446 1.425 12.906", "Co 2.450 2.833 14.927", "Ru -1.229 0.709 14.927"]}}, "guest_on_a_face_PBEsol": {"face": "upper", "height_over_the_host's_outermost_atom_ang": 0.07, "neighbours_ang": "6 Co at 2.458, 3 Co at 2.481", "bader_charge_e": -0.26, "moment_muB": 0.62, "work_function_eV": {"upper_face": 5.23, "lower_face": 5.14}, "moment_muB_per_cell": 50.09, "starts_on_the_coarser_mesh": [{"start": "one of the search's", "ended": "as the one given"}], "structure": {"cell_ang": [[4.915, 0.0, 0.0], [2.457, 4.256, 0.0], [0.0, 0.0, 26.4]], "atoms_ang": ["Co -1.229 -0.710 6.294", "Co -1.229 0.709 8.222", "Co -1.229 -0.709 10.236", "Co -1.229 0.709 12.203", "Co -1.229 -0.709 14.188", "Co -1.229 0.709 16.155", "Co -1.229 -0.717 18.159", "Co 0.000 1.419 6.294", "Co 0.000 2.837 8.224", "Co 0.000 1.419 10.236", "Co 0.000 2.837 12.203", "Co 0.000 1.419 14.188", "Co -0.001 2.838 16.154", "Co 0.007 1.423 18.159", "Co 0.002 2.836 20.117", "Co 1.229 -0.709 6.295", "Co 1.229 0.710 8.224", "Co 1.229 -0.709 10.236", "Co 1.229 0.709 12.203", "Co 1.229 -0.709 14.188", "Co 1.229 0.709 16.154", "Co 1.229 -0.709 18.181", "Co 1.229 0.712 20.117", "Co 2.457 1.419 6.294", "Co 2.457 2.837 8.224", "Co 2.457 1.419 10.236", "Co 2.457 2.837 12.203", "Co 2.457 1.419 14.188", "Co 2.458 2.838 16.154", "Co 2.450 1.423 18.159", "Co 2.455 2.836 20.117", "Ru -1.229 0.709 20.189"]}}, "clean_slab_PBEsol": {"work_function_eV": 5.13, "moment_muB_per_cell": 51.3, "largest_move_from_the_crystal's_sites_ang": 0.04}, "rigid_opening_with_guests_PBEsol": {"columns": ["opening_ang", "energy_J_per_m2", "traction_GPa", "largest_moment_muB"], "rows": ["0 | 0.0 | 0.13 | 1.7", "0.25 | 0.419 | 28.1 | 1.76", "0.45 | 1.071 | 35.5 | 1.78", "0.54 | 1.396 | 36.0 | 1.78", "0.65 | 1.792 | 35.4 | 1.79", "0.9 | 2.63 | 30.6 | 1.79", "1.4 | 3.85 | 18.1 | 1.79", "2.2 | 4.756 | 6.07 | 1.77", "apart | 5.114 | – | 1.77"]}, "rigid_opening_clean_PBEsol": {"columns": ["opening_ang", "energy_J_per_m2", "traction_GPa", "largest_moment_muB"], "rows": ["0 | 0.0 | -0.28 | 1.64", "0.25 | 0.416 | 28.7 | 1.7", "0.45 | 1.076 | 35.7 | 1.74", "0.54 | 1.403 | 36.3 | 1.75", "0.65 | 1.801 | 35.6 | 1.76", "0.9 | 2.638 | 30.7 | 1.77", "1.4 | 3.866 | 18.5 | 1.77", "2.2 | 4.782 | 6.15 | 1.76", "apart | 5.146 | – | 1.75"]}, "run_times": ["PBEsol relaxation of the crystal, in VASP (2 atoms): 621 s on 16 vCPUs (AMD EPYC).", "a search of cuts and their faces on the learned potential PET-OMat (8 atoms): 59 s on 16 vCPUs (Intel Xeon).", "PBEsol relaxation of a slab, in VASP (8 atoms): 302 s on 16 vCPUs (AMD EPYC).", "PBEsol relaxation of a slab, from a shake, in VASP (8 atoms): 1,439 s on 16 vCPUs (AMD EPYC).", "a search of faces in a wider cell on the learned potential PET-OMat (32 atoms): 174 s on 16 vCPUs (AMD EPYC).", "PBEsol relaxation of a slab, in VASP, 2 runs (32 atoms): 1,550 to 13,438 s each on 32 vCPUs (AMD EPYC).", "PBEsol relaxation of a slab, from a shake, in VASP (32 atoms): 11,668 s on 32 vCPUs (AMD EPYC).", "a search of a guest's sites on the learned potential PET-OMat (32 atoms): 64 s on 16 vCPUs (AMD EPYC).", "PBEsol single point of the closed cell, in VASP, 3 runs (32 atoms): 987 to 1,312 s each on 32 vCPUs (AMD EPYC, Intel Xeon).", "PBEsol single point of a slab, in VASP, 4 runs (32 atoms): 1,635 to 2,818 s each on 32 vCPUs (AMD EPYC).", "PBEsol single point of a partly opened cut, in VASP, 14 runs (32 atoms): 1,065 to 2,758 s each on 32 vCPUs (AMD EPYC, Intel Xeon).", "r²SCAN relaxation of the crystal, in VASP (2 atoms): 538 s on 16 vCPUs (AMD EPYC).", "r²SCAN single point of the closed cell, in VASP, 2 runs (32 atoms): 1,432 to 2,584 s each on 32 vCPUs (AMD EPYC).", "r²SCAN single point of a slab, in VASP, 4 runs (32 atoms): 1,884 to 2,860 s each on 32 vCPUs (AMD EPYC, Intel Xeon).", "r²SCAN single point of a partly opened cut, in VASP, 2 runs (32 atoms): 2,935 to 3,391 s each on 32 vCPUs (AMD EPYC).", "RPBE relaxation of the crystal, in VASP (2 atoms): 219 s on 16 vCPUs (AMD EPYC).", "RPBE single point of the closed cell, in VASP, 2 runs (32 atoms): 1,320 to 1,684 s each on 32 vCPUs (AMD EPYC, Intel Xeon).", "RPBE single point of a slab, in VASP, 4 runs (32 atoms): 1,266 to 2,594 s each on 32 vCPUs (AMD EPYC, Intel Xeon).", "RPBE single point of a partly opened cut, in VASP, 2 runs (32 atoms): 1,371 to 1,412 s each on 32 vCPUs (Intel Xeon).", "r²SCAN+rVV10 single point of the closed cell, in VASP, 2 runs (32 atoms): 2,152 to 2,177 s each on 32 vCPUs (AMD EPYC, Intel Xeon).", "r²SCAN+rVV10 single point of a slab, in VASP, 4 runs (32 atoms): 2,270 to 4,036 s each on 32 vCPUs (AMD EPYC, Intel Xeon).", "r²SCAN+rVV10 single point of a partly opened cut, in VASP, 2 runs (32 atoms): 3,358 to 3,676 s each on 32 vCPUs (AMD EPYC).", "PBEsol relaxation of the crystal with its guest, in VASP (32 atoms): 3,127 s on 32 vCPUs (AMD EPYC)."]}